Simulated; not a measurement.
{"formula": "Zr2At3Br3", "space_group": "P-62m", "property": "effective masses", "method": {"name": "r²SCAN+rVV10 without spin–orbit coupling or phonons, as the bare bands' conductivity masses, averaged over each edge's carriers at 300 K", "program": "The DFT code and BoltzTraP2 26.3.1"}, "notes": ["A carrier's mass is the harmonic mean over directions.", "The distance to the next band is the least at one k-point, among the states within 0.1 eV of the edge.", "Spin–orbit coupling on its heavy atoms can change the masses markedly.", "The remaining notes are on the crystal's structure and ground state.", "Nearly all the compounds of At from which the hull is built are copies of like elements' compounds, so a missing competing phase is likelier than usual.", "Spin–orbit coupling, left out unless a result names it, is strong in At. In our r²SCAN tests it raised four astatides' formation energies by 0.2 eV per At atom, lowered KAtF₄'s by as much, and narrowed the astatides' gaps by up to 0.9 eV."], "caution": "Some of these results are doubtful; see the notes after them.", "structure": {"cell": {"a": 7.294, "c": 6.465}, "sites": [["Zr", "2e", 0, 0, 0.2683], ["At", "3f", 0.339, 0, 0], ["Br", "3g", 0.6939, 0, 0.5]], "relaxed_in": "r²SCAN+rVV10", "starting_structure": "a guess, made by putting other elements into another crystal's structure, with its cell estimated from like compounds, by learned potentials and a fit to DFT's volumes"}, "values": {"electron_mass_mₑ": 1.2, "electron_masses_by_direction_mₑ": {"in the ab plane": 0.97, "along c": 2.9}, "electron_density_of_states_mass_mₑ": 2.8, "effective_density_of_conduction_states_at_300_K_per_cm3": 1.2e+20, "conduction_bottom_at": "M", "distance_to_the_next_conduction_band_eV": 0.2, "hole_mass_mₑ": 0.31, "hole_masses_by_direction_mₑ": {"in the ab plane": 5.1, "along c": 0.11}, "hole_density_of_states_mass_mₑ": 2.2, "effective_density_of_valence_states_at_300_K_per_cm3": 8.1e+19, "valence_top_at": "H", "distance_to_the_next_valence_band_eV": 1.93}, "ground_state": {"method": "r²SCAN+rVV10", "program": "dft", "energy_above_hull_meV_per_atom": 15, "magnetic_order": "none"}, "notes_on_the_results": {"notes": ["The gap of these bands, 0.24 eV, is well under HSE06's with spin–orbit coupling, 0.75, so a light band's mass is probably too light.", "The remaining notes are on the crystal's structure and ground state.", "In r²SCAN+rVV10, a gap as narrow as this crystal's is often half the real one, or less."], "on_the_method": {"known_error": "These bands' gap is far from HSE06's, which our tests don't cover, and a light band's mass can then be off by a factor of two or more."}}, "run_times": {"this_property": ["r²SCAN+rVV10 single point with band energies (8 atoms, 5×5×5 k-mesh, bands at 28 k-points): 51 s on 4 vCPUs (Intel Xeon).", "r²SCAN+rVV10 single point with band energies, 5 runs (8 atoms, 5×5×5 k-mesh): from 43 s (bands at 141 k-points) to 67 s (bands at 320 k-points) on 16 vCPUs (Intel Xeon), summing to 4.8 min.", "BoltzTraP2, band interpolation and Boltzmann transport (8 atoms, 5 bands, 617 irreducible k-points): 18 s on 4 vCPUs (AMD EPYC).", "Together these used 82 vCPU-minutes."]}}